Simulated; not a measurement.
{"formula": "Ba3SiO", "space_group": "Imma", "property": "surface energy and band edges", "of": {"face": "(1 1 0)", "termination": "half a plane of BaSi, with Ba at 0.25 Å beneath it as cut"}, "method": {"name": "r²SCAN+rVV10 on a slab", "program": "dft"}, "notes": ["The cut leaves half of one plane on each side, and a face that ends in a whole plane can have very different values.", "The slab is bare and stoichiometric. A learned potential (PET-OMat) chose its cut and starting positions, from which r²SCAN+rVV10 relaxed it."], "caution": "Some of these results are doubtful; see the notes after them.", "structure": {"cell": {"a": 7.521, "b": 10.699, "c": 7.541}, "sites": [["Ba", "4e", 0, 0.25, 0.0781], ["Ba", "8g", 0.25, 0.5404, 0.25], ["Si", "4e", 0, 0.25, 0.5104], ["O", "4a", 0, 0, 0]], "relaxed_in": "r²SCAN+rVV10", "starting_structure": "a guess, made by putting other elements into another crystal's structure, and relaxing or resizing it with learned potentials", "slab": {"atoms": 60, "thickness_A": 18.5, "surface_cell": {"a": 7.54, "b": 13.08, "gamma": 90.0}}}, "values": {"surface_energy_J_per_m2": null, "ionisation_energy_eV": null, "electron_affinity_eV": null}, "ground_state": {"method": "r²SCAN+rVV10", "program": "dft", "energy_above_hull_meV_per_atom": 0, "magnetic_order": "none"}, "notes_on_the_results": {"notes": ["More than 3.5 Å below the face, neighbouring atoms move 0.7 Å against each other as the slab relaxes, so it may no longer be a piece of this crystal. So its figures are unreliable, and none is given as a value.", "The cut breaks 6.1 Ba–O (2.70 to 2.74 Å) and 4.1 Ba–Si (3.44 Å) bonds per nm², besides 12.2 Ba–Si (3.82 to 4.13 Å) contacts, for the two new faces together.", "The remaining notes are on the crystal's structure and ground state.", "In r²SCAN+rVV10, a gap as narrow as this crystal's is often half the real one, or less."], "on_the_method": {"known_error": "None applies, since it gives no value."}}, "run_times": {"this_property": ["The learned potential PET-OMat, first guess at the structure, which DFT may not use (10 atoms): 13 s on 4 vCPUs (AMD EPYC).", "The learned potential PET-OMat, screening and relaxations of candidate slabs, 3 runs (at most 128 atoms): from 84 s (1 face) to 3.5 min (12 faces) on 16 vCPUs, summing to 7.0 min.", "r²SCAN+rVV10 relaxation in a fixed cell, 12 runs (cell with vacuum): from 27 s (30 atoms, 9 k-points, 6 steps) to 2.3 min (80 atoms, 6 k-points, 7 steps) on 16 vCPUs, summing to 15 min.", "r²SCAN+rVV10 single point, 19 runs: from 10 s (30 atoms, 6 k-points, cell with vacuum) to 3.6 min (60 atoms, 40 k-points, cell with vacuum) on 16 vCPUs, summing to 17 min.", "r²SCAN+rVV10 single point, 2 runs (10 atoms): 23 s (96 k-points) and 24 s (108 k-points) on 4 vCPUs (Intel Xeon).", "r²SCAN+rVV10 single point with band energies, 2 runs (12 k-points, bands at 17 k-points, cell with vacuum): 1.7 min (50 atoms) and 5.3 min (80 atoms) on 16 vCPUs (Intel Xeon).", "r²SCAN+rVV10 single point with band energies, 2 runs (10 atoms, bands at 1 k-point): 11 s (48 k-points) and 12 s (4×4×4 k-mesh) on 4 vCPUs (Intel Xeon).", "HSE06 single point (10 atoms, 48 k-points): 18 s on 16 vCPUs (AMD EPYC).", "HSE06 single point with band energies, 2 runs (10 atoms, 48 k-points, bands at 4 k-points): 22 to 24 s each on 16 vCPUs (AMD EPYC).", "HSE06 single point, 3 runs (30 atoms, cell with vacuum): from 40 s (9 k-points) to 83 s (6 k-points) on 16 vCPUs, summing to 2.9 min.", "Together these used 13 vCPU-hours.", "These runs were for 5 cuts of its faces together."]}}